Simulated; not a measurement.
{"formula": "Rb2PdPoO6", "space_group": "P-3m1", "property": "orbital make-up of the electronic states", "method": {"name": "r²SCAN, with Löwdin's projections of the states", "program": "our DFT code", "known_error": "In our tests on 61 crystals, our DFT code and VASP agreed within 0.05 eV on a centre and 1 point on a share nine times in ten, but another choice of orbitals often changes a share by 10 to 60% of itself, and typically moves a centre by 0.1 eV, or by 0.3 for an early metal's d and 0.7 for a metal's p."}, "notes": ["Our DFT code projects the states on free atoms' orbitals, made orthogonal by Löwdin's method, and our own script averages over energy, so counts and shares are approximate.", "A shell's centre is the mean energy of the middle 80% of its filled states, over all its element's atoms, and its marks are the means around their 10% and 90% points. Its count includes its share of the bonds, so a formally empty shell has one too.", "What a shell has below the lowest energy that is counted, as in the 2s bands of N, O and F, is left out, so its count can be short.", "Energies are from the valence-band top, and states are counted down to −12 eV, or −17 for Rb 4p. A shell may have gaps between its marks, so its centre is a mean and needn't be a level. Weight in a distant band can pull a mark far out, and the centre too.", "The shares of the highest filled and the lowest empty state are means over any states that are degenerate with them. Those within 0.3 eV can differ, since a flatter band nearby can outweigh that state.", "The rest of the states lies in shells that aren't named, such as most elements' outer s, or in no orbital, as between the atoms. Most metals' empty p shells aren't projected on, so their neighbours' counts and shares take in part of that weight.", "These states are calculated without spin–orbit coupling, which would split Po 6p and Rb 4p.", "The remaining notes are on the crystal's structure and ground state.", "Nearly all the compounds of Po from which the hull is built are copies of like elements' compounds, so a missing competing phase is likelier than usual.", "In our tests on compounds of Rh, Ir, Pd, Pt or Au with oxygen or a halogen, the gap in r²SCAN was typically 30 to 50% narrower than HSE06's, which may itself be too wide."], "values": {"filled_shells": {"Rb 4p": {"electrons_per_atom": 6.0, "centre_eV": -8.63, "lower_mark_eV": -8.8, "upper_mark_eV": -8.5}, "Pd 4d": {"electrons_per_atom": 7.9, "centre_eV": -3.35, "lower_mark_eV": -5.2, "upper_mark_eV": -0.3}, "Po 6p": {"electrons_per_atom": 1.4, "centre_eV": -4.12, "lower_mark_eV": -5.5, "upper_mark_eV": -1.6}, "O 2p": {"electrons_per_atom": 4.9, "centre_eV": -1.86, "lower_mark_eV": -4.8, "upper_mark_eV": -0.2}}, "shares_within_0.3_eV_of_the_valence_band_top_percent": {"O 2p": 75, "Pd 4d": 21, "Po 6p": 1, "the rest": 3}, "shares_within_0.3_eV_of_the_conduction_band_bottom_percent": {"O 2p": 70, "Pd 4d": 3, "the rest": 27}, "shares_of_the_highest_filled_state_percent": {"O 2p": 64, "Pd 4d": 33, "the rest": 3}, "shares_of_the_lowest_empty_state_percent": {"O 2p": 62, "Pd 4d": 6, "the rest": 32}}, "structure": {"cell": {"a": 6.184, "c": 5.535}, "sites": [["Rb", "2d", "1/3", "2/3", 0.1543], ["Pd", "1a", 0, 0, 0], ["Po", "1b", 0, 0, 0.5], ["O", "6i", 0.1411, 0.8589, 0.7586]], "relaxed_in": "r²SCAN", "starting_structure": "a guess, made by putting other elements into another crystal's structure, with its cell estimated from like compounds, by learned potentials and a fit to DFT's volumes"}, "ground_state": {"method": "r²SCAN", "program": "our DFT code", "energy_above_hull_meV_per_atom": 32, "magnetic_order": "none"}, "notes_on_the_results": {"notes": ["The highest energy at which Rb 4p holds most of the states is −8.44 eV, and the next band begins 2.30 eV above that."]}, "run_times": {"this_property": ["Our DFT code, r²SCAN single point with density of states (10 atoms, 5×5×5 k-mesh, 1,210-point k-mesh for the density of states): 7 s on 16 vCPUs (AMD EPYC)."]}}